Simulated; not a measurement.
{"formula": "Sr4P2O", "space_group": "I4/mmm", "property": "effective masses", "method": {"name": "r²SCAN+rVV10 without spin–orbit coupling or phonons, as the bare bands' conductivity masses, averaged over each edge's carriers at 300 K", "program": "The DFT code and BoltzTraP2 26.3.1", "known_error": "In our tests against HSE06 with spin–orbit coupling, r²SCAN's mean masses were 8% off for the electrons of 12 semiconductors and 13% off for the holes of nine, which were mostly too light."}, "notes": ["A carrier's mass is the harmonic mean over directions.", "The distance to the next band is the least at one k-point, among the states within 0.1 eV of the edge.", "Coordinates of k are in the reciprocal axes of the conventional cell.", "The remaining notes are on the crystal's structure and ground state.", "The gap in r²SCAN+rVV10 is typically 20 to 30% too narrow, by our tests."], "structure": {"cell": {"a": 4.785, "c": 15.935}, "sites": [["Sr", "4c", 0, 0.5, 0], ["Sr", "4e", 0, 0, 0.1748], ["P", "4e", 0, 0, 0.3647], ["O", "2a", 0, 0, 0]], "relaxed_in": "r²SCAN+rVV10", "starting_structure": "a guess, made by putting other elements into a known structure and scaling its cell"}, "values": {"electron_mass_mₑ": 0.33, "electron_masses_by_direction_mₑ": {"in the ab plane": 0.25, "along c": 0.88}, "electron_density_of_states_mass_mₑ": 0.36, "effective_density_of_conduction_states_at_300_K_per_cm3": 5.5e+18, "conduction_bottom_at": "zone-boundary point k = (0, 0, 1)", "distance_to_the_next_conduction_band_eV": 0.76, "hole_mass_mₑ": 1.2, "hole_masses_by_direction_mₑ": {"in the ab plane": 1.5, "along c": 0.8}, "hole_density_of_states_mass_mₑ": 2.2, "effective_density_of_valence_states_at_300_K_per_cm3": 8.2e+19, "valence_top_at": "Γ", "distance_to_the_next_valence_band_eV": 0.0}, "ground_state": {"method": "r²SCAN+rVV10", "program": "dft", "energy_above_hull_meV_per_atom": 0, "magnetic_order": "none"}, "notes_on_the_results": {"notes": ["The remaining notes are on the crystal's structure and ground state.", "The crystal's relaxation began in space group I4mm with 7 atoms in the primitive cell, and ended within 0.03 Å of the higher symmetry of space group I4/mmm."]}, "run_times": {"this_property": ["r²SCAN+rVV10 single point with band energies, 3 runs (7 atoms, 75 k-points): from 5 s (bands at 1 k-point) to 11 s (bands at 106 k-points) on 4 vCPUs (Intel Xeon), summing to 24 s.", "r²SCAN+rVV10 single point with band energies, 4 runs (7 atoms, 75 k-points): from 5 s (bands at 244 k-points) to 6 s (bands at 232 k-points) on 16 vCPUs (AMD EPYC), summing to 21 s.", "BoltzTraP2, band interpolation and Boltzmann transport (7 atoms, 4 bands, 592 irreducible k-points): 14 s on 4 vCPUs (Intel Xeon).", "Together these used 8.1 vCPU-minutes."]}}